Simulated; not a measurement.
{"formula": "Ti4CrSi3", "space_group": "I4/mcm", "property": "magnetic ground state among collinear orders", "method": {"name": "r²SCAN", "program": "dft", "known_error": "On metals of V to Ni other than oxides and halides in our tests, it told rightly whether a magnet has a net moment or is an antiferromagnet in 82 of 96, made strong magnets' net moments 14% too large on average, and gave moments to 13 of 22 that have no magnetic order. Its competing phases and elements may have used any of our builds. Put on one zero, their energies agreed within 0.13 meV per atom in nine of ten, but about one magnetic run in fifty ended in another state."}, "notes": ["The moments are spins alone, and a site's is that within a sphere whose radius is about 0.4 of its atom's shortest bond.", "Plain r²SCAN's moments in the antiferromagnetic metals that we tested were about right where the measured ones are large, but 1 to 2 μB too high where those are about 2 μB or less. Plain r²SCAN also gives moments, small or large, to many metals that have no magnetic order."], "caution": "Some of these results are doubtful; see the notes after them.", "values": {"magnetic_order": "antiferromagnetic", "kind_of_order_is_decided_in_this_method": true, "net_moment_μB_per_formula_unit": 0.0, "site_moments_μB": {"Cr": [2.05, -2.05]}, "list_of_orders": [{"order": "the ground state's order (spins opposed in all of the Cr–Cr pairs at 2.42 Å and half at 6.87 Å)", "energy_meV_per_magnetic_atom": -67}, {"order": "spins opposed in all of the Cr–Cr pairs at 2.42 Å and none at 6.87 Å", "energy_meV_per_magnetic_atom": -58}, {"order": "spins opposed in all of the Cr–Cr pairs at 2.42 Å and all at 6.87 Å", "energy_meV_per_magnetic_atom": -42}, {"order": "no moments", "energy_meV_per_magnetic_atom": 0}]}, "structure": {"cell": {"a": 9.771, "c": 4.873}, "sites": [["Ti", "16k", 0.0811, 0.2197, 0], ["Cr", "4b", 0, 0.5, 0.25], ["Si", "4a", 0, 0, 0.25], ["Si", "8h", 0.1554, 0.6554, 0]], "relaxed_in": "r²SCAN", "starting_structure": "a guess, made by putting other elements into another crystal's structure, and relaxing or resizing it with learned potentials"}, "ground_state": {"method": "r²SCAN", "program": "dft", "energy_above_hull_meV_per_atom": 0}, "notes_on_the_results": {"notes": ["By their coarse meshes of k-points, the list's energies can be several meV off.", "Spins are opposed in all of the Cr–Cr pairs at 2.44 Å.", "This is the lowest state found from 15 collinear starts. The list's distances and energies, per Cr, are from rougher runs with fewer k-points, on the structure relaxed from parallel spins. With the two compared states relaxed and with the full k-points, this state lies 92 meV per Cr below the state without moments. The list leaves out further states, from −19.9 up."]}}